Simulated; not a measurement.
{"formula": "Fr4RuO4", "space_group": "I4/m", "property": "Bader charges", "method": {"name": "r²SCAN+rVV10, with Bader's analysis of the density", "program": "our DFT code", "known_error": "In our tests on over 100 crystals, our DFT code's and VASP's mean charges of an element differed by 0.01 e in the median, and by about 0.3 e at most, in perchlorates, where our DFT code's match a calculation with all the electrons."}, "notes": ["A Bader charge is not an oxidation state: in a salt it's usually smaller, and in an alloy it also counts how the atoms share the space.", "Our own script averages the atoms' charges, and gives any maximum of the density on a bond between two like atoms of a non-metal or metalloid to those atoms.", "The values leave out spin–orbit coupling.", "The remaining notes are on the crystal's structure and ground state.", "Nearly all the compounds of Fr from which the hull is built are copies of like elements' compounds, so a missing competing phase is likelier than usual.", "Without a U, the gap in r²SCAN+rVV10 of a compound with moments on an open d shell can be several times too narrow.", "The magnetic orders were compared without spin–orbit coupling, which is strong on Ru, and can change which is lowest.", "r²SCAN+rVV10 can choose the wrong magnetic order, or give one to a crystal that really has none."], "values": {"mean_charges_e": {"Fr": 0.82, "Ru": 1.42, "O": -1.18}, "mean_basin_volumes_Å3": {"Fr": 36.6, "Ru": 20.2, "O": 15.6}}, "structure": {"cell": {"a": 8.742, "c": 5.991}, "sites": [["Fr", "8h", 0.2017, 0.3927, 0], ["Ru", "2a", 0, 0, 0], ["O", "8h", 0.0667, 0.7934, 0]], "relaxed_in": "r²SCAN+rVV10", "starting_structure": "a guess, made by putting other elements into another crystal's structure, with its cell estimated from like compounds, by learned potentials and a fit to DFT's volumes"}, "ground_state": {"method": "r²SCAN+rVV10", "program": "our DFT code", "energy_above_hull_meV_per_atom": 0, "magnetic_order": "antiferromagnetic"}, "run_times": {"this_property": ["Our DFT code, r²SCAN+rVV10 single point with Bader charges (18 atoms, 128 k-points, spin-polarised): 3.2 min on 16 vCPUs (Intel Xeon)."]}}